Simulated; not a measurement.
{"reaction": "GeCl3OCH3 + CH3OH → GeCl2(OCH3)2 + HCl", "what": "Protolysis in the gas: the CH3O of CH3OH takes the place of Cl on Ge, and that leaves with its H.", "about": "One reaction of two uncharged molecules in the gas. The first is a precursor for atomic layer or chemical vapour deposition, a fragment of one or the product of its earlier exchanges, and the other a co-reactant, etchant, by-product or radical that it may meet. Such reactions run where doses overlap, and are only analogues of those on a surface. The reaction was listed by rule, so the same pair may react faster in another way, and its molecules may never have been made. Each is taken as a monomer, though some, such as BH3 and many of Al's, dimerise. Formulas show which atoms are joined, and no multiple bonds.", "method": {"program": "PySCF 2.15.1, in Gaussian basis sets with density fitting. Elements beyond Kr have scalar-relativistic core potentials, and lighter ones no relativity.", "search": "The learned potential OrbMol-v2 searched each molecule's shapes, conformers and spins. It sought the path from random guesses with the bonds half made, and by drawing the free molecules together, and followed each saddle down on both sides. Isomers of one complex are taken to interconvert freely.", "structures": "The lowest few forms of each molecule and the lowest path's saddles were relaxed in ωB97X-D3(BJ), in def2-TZVP with def2-SVP on C and H. So were that path's intermediates, and the reactants' complex and the deepest one where the potential binds them by over 34 kJ/mol, in one whole spin. That functional also gave the harmonic vibrations (by finite differences), the dipoles, the Mayer bond orders and the Hirshfeld charges, whose free atoms are spherical, spin-restricted Hartree–Fock ones.", "energies": "Single points on those structures in def2-TZVPD, with no counterpoise correction. ωB97M-V is the main method, and each molecule has the spin that is lowest in it. Open shells are unrestricted, and so is a singlet saddle, pair's complex or molecule with a partly filled d shell, where ωB97X-D3(BJ) finds that lower. Those states were tested for stability only in that functional, from which the others start. The d⁰ molecules of Cr, Ru and Os were tested too, unless a doubt says otherwise, but are taken as open shells only where all four functionals prefer that by 8 kJ/mol or more, since exact exchange favours it. Other singlet molecules are restricted and untested. r²SCAN has no exact exchange, and usually puts barriers too low. Spin–orbit coupling is left out, but for the levels of free O, OH and halogen atoms, which are from separate first-order PBE0 runs in our DFT code.", "CCSD(T)": "On restricted Hartree–Fock orbitals with a frozen core, in def2-TZVPP, plus MP2's change on going to def2-QZVPP. It isn't extrapolated to a complete basis. Transition metals' outer s and p shells, and the d shells of Ga to Br and In to I, are correlated in these valence bases with no counterpoise correction, which overbinds their saddles and complexes (by up to 26 kJ/mol, or 39%, in a few tests in MP2).", "thermal_terms": "Ideal gases at 1 bar, of rigid rotors with unscaled harmonic vibrations, each in one conformer. The entropy of modes under about 100 cm⁻¹ is damped by Grimme's formula. All the methods share these terms.", "rates": "Transition-state theory from the free reactants over each saddle, with Eckart's tunnelling. That is in series with their meeting, as hard spheres 5 Å across, and with the products' parting, by detailed balance with such a meeting (or for a single product, with its falling apart at kT/h). They're forward rates, in the limit of high pressure, with any complex in a steady state. An error of 10 kJ/mol changes one eightfold at 300 °C. The shared entropies' error can be tenfold too, and isn't in the spread."}, "known_errors": ["Against measurements on small molecules, ωB97M-V missed three of our five marks. Its reaction enthalpies are off by 7 kJ/mol on average (8%) in 27 cases with no transition metal, which passed, and by 20 (24%) in 14 with one, which missed. Its 16 rates of abstraction are off threefold on average, which passed. Its 12 other rates are off twentyfold, and their changes between like cases by 106%, which missed. The worst are its only two of transition metals: Ti(NMe2)4 with NH3 is ten million times too slow, for no known reason, and Fe(CO)4 with H2, which changes spin, 20,000 times too fast. Its 20 activation energies are off by 7 kJ/mol (42%), which missed. In that order CCSD(T), which lacks that Ti case, is off by 6%, 16%, elevenfold, eightfold and 21%. Four more cases have no calculated rate. Nearly all the rates are of silanes and germanes, and none is of Mo, W, Ru, Rh or Ir, nor of an exchange between centres, a silylation, an addition to an oxo or a transfer of O.", "In 47 random cases with a rate, most of them small, a separate search from other random starts gave one over ten times higher in 1 (2%), by 300,000 times, and over ten times lower in 2.", "DFT refines only the potential's lowest saddle for a stage, unless that fails. "], "molecules": {"GeCl3OCH3": {"spin": "singlet", "reacting_bonds": ["Ge–Cl 2.10 Å, order 1.12"], "charges_e": ["Ge +0.48"], "dipole_D": 1.75, "symmetry_number": 1}, "CH3OH": {"spin": "singlet", "reacting_bonds": ["H–O 0.96 Å, order 0.98"], "dipole_D": 1.78, "symmetry_number": 1}, "GeCl2(OCH3)2": {"spin": "singlet", "reacting_bonds": ["Ge–O 1.74 Å, order 1.13"], "charges_e": ["Ge +0.54"], "dipole_D": 0.48, "symmetry_number": 2}, "HCl": {"spin": "singlet", "reacting_bonds": ["H–Cl 1.28 Å, order 0.99"], "dipole_D": 1.26, "symmetry_number": 1}}, "reaction_enthalpy_at_298_K_kJ_mol": {"ωB97M-V": 18.4, "PW6B95-D3(BJ)": 21.8, "PBE0-D3(BJ)": 23.6, "r²SCAN-D4": 17.7, "CCSD(T)": 13.3, "range": "10.3 kJ/mol, 54% of their mean size", "signs": "agree"}, "of_which_zero_point_kJ_mol": -9.2, "reaction_entropy_at_298_K_J_mol_K": -27.1, "ωB97M-V_reaction_free_energy_at_1_bar_kJ_mol": {"100 °C": 28.9, "200 °C": 32.0, "300 °C": 35.0, "400 °C": 38.0}, "paths": [{"whole_spin": "singlet", "tries": 160, "path": "The lowest found. A lower one may exist.", "stages": [{"saddle_between": "the reactants' complex and the products' complex, by descents on the potential, whose saddle is like this one", "imaginary_mode_cm-1": "194i", "enthalpy_over_the_free_reactants_at_298_K_kJ_mol": {"ωB97M-V": 55.9, "PW6B95-D3(BJ)": 59.7, "PBE0-D3(BJ)": 54.0, "r²SCAN-D4": 44.9, "CCSD(T)": 59.2, "range": "14.8 kJ/mol, 27% of their mean size", "signs": "agree"}, "of_which_zero_point_kJ_mol": -0.4, "entropy_at_298_K_J_mol_K": -178.3, "parting": ["Ge–Cl 2.78 Å, order 0.39", "H–O 1.10 Å, order 0.59"], "forming": ["Ge–O 1.88 Å, order 0.71", "H–Cl 1.66 Å, order 0.41"], "charge_on_the_first_reactants_atoms_e": -0.18, "structure_Å": "C 0.00 0.00 0.00; H 0.42 -0.63 0.80; H -0.20 1.01 0.38; H -0.95 -0.43 -0.35; O 0.99 0.04 -1.04; Ge 0.64 0.26 -2.71; Cl 2.38 -0.62 -3.60; Cl -0.97 -0.76 -3.62; Cl -1.24 2.16 -1.95; C 0.93 2.12 -4.90; H 1.73 1.49 -5.31; H -0.04 1.82 -5.32; H 1.14 3.17 -5.11; O 0.92 1.96 -3.47; H 0.04 2.41 -2.97"}]}], "rates": {"°C": [100, 200, 300, 400], "log10_rate_constant_cm3_per_molecule_and_s": {"ωB97M-V": [-23.6, -21.8, -20.6, -19.7], "PW6B95-D3(BJ)": [-24.1, -22.2, -20.9, -20.0], "PBE0-D3(BJ)": [-23.3, -21.6, -20.4, -19.6], "r²SCAN-D4": [-22.0, -20.6, -19.6, -18.9], "CCSD(T)": [-24.0, -22.1, -20.9, -20.0], "range": [2.1, 1.6, 1.3, 1.1]}, "ωB97M-V_log10_chance_per_collision": [-14.2, -12.5, -11.3, -10.5], "ωB97M-V_limited_at_300_°C_by": "a saddle", "ωB97M-V_tunnelling_factor_at_the_highest_saddle": [1.0, 1.0, 1.0, 1.0]}, "run_times": ["search over shapes, conformers and spins, with the learned potential OrbMol-v2, 4 runs (2 to 13 atoms): 10 to 37 s each on 4 vCPUs (AMD EPYC).", "ωB97X-D3(BJ) relaxations and vibrations, and single points in four functionals, in PySCF, 2 runs (9 to 13 atoms): 329 to 833 s each on 8 vCPUs (AMD EPYC).", "ωB97X-D3(BJ) relaxations and vibrations, and single points in four functionals, in PySCF, 2 runs (2 to 6 atoms): 8 to 31 s each on 4 vCPUs (AMD EPYC).", "search for a reaction's path, with the learned potential OrbMol-v2, 2 runs (15 atoms): 308 to 556 s each on 16 vCPUs (AMD EPYC).", "ωB97X-D3(BJ) saddle search and vibrations, and single points in four functionals, in PySCF (15 atoms): 1,571 s on 8 vCPUs (AMD EPYC).", "CCSD(T) in a triple-zeta basis, and MP2 in that and a quadruple-zeta one, in PySCF (15 atoms): 2,161 s on 32 vCPUs (AMD EPYC).", "CCSD(T) in a triple-zeta basis, and MP2 in that and a quadruple-zeta one, in PySCF, 2 runs (9 to 13 atoms): 840 to 2,444 s each on 16 vCPUs (AMD EPYC, Intel Xeon).", "CCSD(T) in a triple-zeta basis, and MP2 in that and a quadruple-zeta one, in PySCF, 2 runs (2 to 6 atoms): 4 to 21 s each on 4 vCPUs (AMD EPYC)."]}